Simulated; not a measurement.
{"formula": "LaRhPdAl2", "space_group": "P4/nmm", "property": "Bader charges", "method": {"name": "r²SCAN, with Bader's analysis of the density", "program": "our DFT code", "known_error": "In our tests on over 100 crystals, our DFT code's and VASP's mean charges of an element differed by 0.01 e in the median, and by about 0.3 e at most, in perchlorates, where our DFT code's match a calculation with all the electrons."}, "notes": ["Sites are numbered by element in the order of the structure's list, and are given only where an element's atoms differ by 0.05 e or more.", "A Bader charge is not an oxidation state: in a salt it's usually smaller, and in an alloy it also counts how the atoms share the space.", "Our own script averages the atoms' charges, and gives any maximum of the density on a bond between two like atoms of a non-metal or metalloid to those atoms.", "Electrons between the atoms, as in an electride, count as an atom's unless the density has a maximum there."], "values": {"mean_charges_e": {"La": 1.57, "Rh": -1.93, "Pd": -2.6, "Al": 1.48}, "charges_of_unlike_sites_e": {"Al1": 1.36, "Al2": 1.61}, "mean_basin_volumes_Å3": {"La": 21.6, "Pd": 31.0, "Rh": 24.9, "Al": 9.3}}, "structure": {"origin_choice": 2, "cell": {"a": 4.361, "c": 10.124}, "sites": [["La", "2c", 0.25, 0.25, 0.2385], ["Pd", "2c", 0.25, 0.25, 0.6315], ["Rh", "2a", 0.75, 0.25, 0], ["Al", "2b", 0.75, 0.25, 0.5], ["Al", "2c", 0.25, 0.25, 0.8849]], "relaxed_in": "r²SCAN", "starting_structure": "a guess, made by putting other elements into a known structure and scaling its cell"}, "ground_state": {"method": "r²SCAN", "program": "our DFT code", "energy_above_hull_meV_per_atom": 35, "magnetic_order": "none"}, "run_times": {"this_property": ["Our DFT code, r²SCAN single point with Bader charges (10 atoms, 486 k-points): 51 s on 4 vCPUs (AMD EPYC)."]}}